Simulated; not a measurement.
{"reaction": "Si(CH3)3(OH) + H2O → Si(CH3)2(OH)2 + CH4", "what": "Protolysis in the gas: the OH of H2O takes the place of CH3 on Si, and that leaves with its H.", "about": "One reaction of two uncharged molecules in the gas. The first is a precursor for atomic layer or chemical vapour deposition, a fragment of one or the product of its earlier exchanges, and the other a co-reactant, etchant, by-product or radical that it may meet. Such reactions run where doses overlap, and are only analogues of those on a surface. The reaction was listed by rule, so the same pair may react faster in another way, and its molecules may never have been made. Each is taken as a monomer, though some, such as BH3 and many of Al's, dimerise. Formulas show which atoms are joined, and no multiple bonds.", "method": {"program": "PySCF 2.15.1, in Gaussian basis sets with density fitting. Elements beyond Kr have scalar-relativistic core potentials, and lighter ones no relativity.", "search": "The learned potential OrbMol-v2 searched each molecule's shapes, conformers and spins. It sought the path from random guesses with the bonds half made, and by drawing the free molecules together, and followed each saddle down on both sides. Isomers of one complex are taken to interconvert freely.", "structures": "The lowest few forms of each molecule and the lowest path's saddles were relaxed in ωB97X-D3(BJ), in def2-TZVP with def2-SVP on C and H. So were that path's intermediates, and the reactants' complex and the deepest one where the potential binds them by over 34 kJ/mol, in one whole spin. That functional also gave the harmonic vibrations (by finite differences), the dipoles, the Mayer bond orders and the Hirshfeld charges, whose free atoms are spherical, spin-restricted Hartree–Fock ones.", "energies": "Single points on those structures in def2-TZVPD, with no counterpoise correction. ωB97M-V is the main method, and each molecule has the spin that is lowest in it. Open shells are unrestricted, and so is a singlet saddle, pair's complex or molecule with a partly filled d shell, where ωB97X-D3(BJ) finds that lower. Those states were tested for stability only in that functional, from which the others start. The d⁰ molecules of Cr, Ru and Os were tested too, unless a doubt says otherwise, but are taken as open shells only where all four functionals prefer that by 8 kJ/mol or more, since exact exchange favours it. Other singlet molecules are restricted and untested. r²SCAN has no exact exchange, and usually puts barriers too low. Spin–orbit coupling is left out, but for the levels of free O, OH and halogen atoms, which are from separate first-order PBE0 runs in our DFT code.", "CCSD(T)": "On restricted Hartree–Fock orbitals with a frozen core, in def2-TZVPP, plus MP2's change on going to def2-QZVPP. It isn't extrapolated to a complete basis. Transition metals' outer s and p shells, and the d shells of Ga to Br and In to I, are correlated in these valence bases with no counterpoise correction, which overbinds their saddles and complexes (by up to 26 kJ/mol, or 39%, in a few tests in MP2).", "thermal_terms": "Ideal gases at 1 bar, of rigid rotors with unscaled harmonic vibrations, each in one conformer. The entropy of modes under about 100 cm⁻¹ is damped by Grimme's formula. All the methods share these terms.", "rates": "Transition-state theory from the free reactants over each saddle, with Eckart's tunnelling. That is in series with their meeting, as hard spheres 5 Å across, and with the products' parting, by detailed balance with such a meeting (or for a single product, with its falling apart at kT/h). They're forward rates, in the limit of high pressure, with any complex in a steady state. An error of 10 kJ/mol changes one eightfold at 300 °C. The shared entropies' error can be tenfold too, and isn't in the spread."}, "known_errors": ["Against measurements on small molecules, ωB97M-V missed three of our five marks. Its reaction enthalpies are off by 7 kJ/mol on average (8%) in 27 cases with no transition metal, which passed, and by 20 (24%) in 14 with one, which missed. Its 16 rates of abstraction are off threefold on average, which passed. Its 12 other rates are off twentyfold, and their changes between like cases by 106%, which missed. The worst are its only two of transition metals: Ti(NMe2)4 with NH3 is ten million times too slow, for no known reason, and Fe(CO)4 with H2, which changes spin, 20,000 times too fast. Its 20 activation energies are off by 7 kJ/mol (42%), which missed. In that order CCSD(T), which lacks that Ti case, is off by 6%, 16%, elevenfold, eightfold and 21%. Four more cases have no calculated rate. Nearly all the rates are of silanes and germanes, and none is of Mo, W, Ru, Rh or Ir, nor of an exchange between centres, a silylation, an addition to an oxo or a transfer of O.", "In 47 random cases with a rate, most of them small, a separate search from other random starts gave one over ten times higher in 1 (2%), by 300,000 times, and over ten times lower in 2.", "DFT refines only the potential's lowest saddle for a stage, unless that fails. "], "molecules": {"Si(CH3)3(OH)": {"spin": "singlet", "reacting_bonds": ["Si–C 1.87 Å, order 1.11"], "charges_e": ["Si +0.44"], "dipole_D": 1.38, "symmetry_number": 1}, "H2O": {"spin": "singlet", "reacting_bonds": ["H–O 0.96 Å, order 1.00"], "dipole_D": 2.05, "symmetry_number": 2}, "Si(CH3)2(OH)2": {"spin": "singlet", "reacting_bonds": ["Si–O 1.66 Å, order 1.21"], "charges_e": ["Si +0.48"], "dipole_D": 0.25, "symmetry_number": 2}, "CH4": {"spin": "singlet", "reacting_bonds": ["H–C 1.10 Å, order 1.00"], "dipole_D": 0.0, "symmetry_number": 12}}, "reaction_enthalpy_at_298_K_kJ_mol": {"ωB97M-V": -116.1, "PW6B95-D3(BJ)": -118.4, "PBE0-D3(BJ)": -109.5, "r²SCAN-D4": -119.3, "CCSD(T)": -116.4, "range": "9.8 kJ/mol, 8% of their mean size", "signs": "agree"}, "of_which_zero_point_kJ_mol": 3.4, "reaction_entropy_at_298_K_J_mol_K": -14.6, "ωB97M-V_reaction_free_energy_at_1_bar_kJ_mol": {"100 °C": -110.7, "200 °C": -109.1, "300 °C": -107.4, "400 °C": -105.7}, "paths": [{"whole_spin": "singlet", "tries": 176, "path": "The lowest found. A lower one may exist.", "stages": [{"saddle_between": "the reactants' complex and the products' complex, by descents on the potential, whose saddle is like this one", "imaginary_mode_cm-1": "1315i", "enthalpy_over_the_free_reactants_at_298_K_kJ_mol": {"ωB97M-V": 174.6, "PW6B95-D3(BJ)": 174.6, "PBE0-D3(BJ)": 167.8, "r²SCAN-D4": 158.9, "CCSD(T)": 183.4, "range": "24.5 kJ/mol, 14% of their mean size", "signs": "agree"}, "of_which_zero_point_kJ_mol": 3.0, "entropy_at_298_K_J_mol_K": -167.9, "parting": ["Si–C 2.22 Å, order 0.61", "H–O 1.22 Å, order 0.43"], "forming": ["Si–O 1.90 Å, order 0.71", "H–C 1.37 Å, order 0.43"], "other_bonds_between_the_two": ["Si–H 1.85 Å, order 0.14"], "charge_on_the_first_reactants_atoms_e": -0.02, "structure_Å": "C 0.00 0.00 0.00; H 0.68 0.07 0.86; H 0.40 0.67 -0.78; H 0.04 -1.03 -0.38; Si -1.76 0.58 0.43; C -1.70 -0.96 2.04; H -1.29 -1.83 1.52; H -0.90 -0.44 2.59; H -2.40 -1.33 2.82; C -1.52 2.28 1.14; H -0.55 2.72 0.86; H -2.33 2.95 0.80; H -1.57 2.26 2.24; O -2.44 0.42 -1.10; H -1.79 0.24 -1.79; O -3.55 0.49 1.06; H -2.86 -0.36 1.60; H -4.13 0.16 0.35"}]}], "rates": {"°C": [100, 200, 300, 400], "log10_rate_constant_cm3_per_molecule_and_s": {"ωB97M-V": [-39.0, -34.0, -30.6, -28.2], "PW6B95-D3(BJ)": [-39.0, -34.0, -30.6, -28.2], "PBE0-D3(BJ)": [-38.1, -33.3, -30.0, -27.7], "r²SCAN-D4": [-36.9, -32.3, -29.2, -27.0], "CCSD(T)": [-40.3, -35.0, -31.4, -28.9], "range": [3.4, 2.7, 2.2, 1.9]}, "ωB97M-V_log10_chance_per_collision": [-29.8, -24.8, -21.5, -19.1], "ωB97M-V_limited_at_300_°C_by": "a saddle", "ωB97M-V_tunnelling_factor_at_the_highest_saddle": [4.0, 2.2, 1.7, 1.4]}, "run_times": ["search over shapes, conformers and spins, with the learned potential OrbMol-v2, 4 runs (3 to 15 atoms): 9 to 31 s each on 4 vCPUs (AMD EPYC, Intel Xeon).", "ωB97X-D3(BJ) relaxations and vibrations, and single points in four functionals, in PySCF, 2 runs (13 to 15 atoms): 194 to 237 s each on 8 vCPUs (AMD EPYC, Intel Xeon).", "ωB97X-D3(BJ) relaxations and vibrations, and single points in four functionals, in PySCF, 2 runs (3 to 5 atoms): 15 to 18 s each on 4 vCPUs (AMD EPYC).", "search for a reaction's path, with the learned potential OrbMol-v2, 2 runs (18 atoms): 569 to 687 s each on 16 vCPUs (AMD EPYC).", "ωB97X-D3(BJ) saddle search and vibrations, and single points in four functionals, in PySCF (18 atoms): 788 s on 8 vCPUs (AMD EPYC).", "CCSD(T) in a triple-zeta basis, and MP2 in that and a quadruple-zeta one, in PySCF, 2 runs (15 to 18 atoms): 556 to 2,079 s each on 16 vCPUs (AMD EPYC, Intel Xeon).", "CCSD(T) in a triple-zeta basis, and MP2 in that and a quadruple-zeta one, in PySCF, 2 runs (3 to 5 atoms): 5 to 7 s each on 4 vCPUs (AMD EPYC).", "CCSD(T) in a triple-zeta basis, and MP2 in that and a quadruple-zeta one, in PySCF (13 atoms): 772 s on 8 vCPUs (AMD EPYC)."]}